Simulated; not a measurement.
{"material": "Fddd TiSi₂(010) on P6₃mc CdSe(10-10)", "family": "metals on semiconductors and insulators", "design": {"substrate": "CdSe", "film": "TiSi2", "fit": 1}, "method": "One abrupt interface between two stoichiometric slabs in vacuum, at 0 K, with the film strained to the substrate. Indices are on the axes of each space group's standard setting. Each crystal was relaxed beforehand in r²SCAN+rVV10 in VASP. The learned potential PET-MAD ranked its faces and endings, and with D3 chose the arrangement, and but for magnetic metals and some other magnets set the film's thinning and inner displacements and each slab's far face, which DFT holds as they are. r²SCAN+rVV10 in our DFT code (PAW, 480 eV, dipole correction) relaxed up to 6 Å on each side of the interface, and the same atoms of each slab alone, for up to three pairs of endings. The values are those of the pair with the highest work of separation less the cost of its two cuts, which is the potential's less what the bare slabs gain in DFT. Band edges are those of the unstrained bulk crystals in HSE06, plus any spin–orbit shift from r²SCAN in VASP, lined up by the atoms' potentials in each slab's middle, and followed to the interface along any field there.", "check_against_measurements": {"summary": "The barriers were compared with published measurements on 249 pairs, whatever face was measured and with a pair's two barriers related by its measured gap, and were 0.45 eV off for electrons and 0.53 for holes (root mean square), with the largest misses on wide gaps. Their differences between two substrates under one metal beat predicting none, though for electrons only narrowly without the gaps of over 5 eV, but those between two metals on one substrate didn't: they were 0.44 eV off against 0.38, though 70% of those measured at 0.2 eV or more had the right sign. The works were compared with those of 62 pairs, mostly from liquid drops on ceramics or glass and then raised by 28% (the median by which the solid metals' calculated surface energies exceed their liquids' measured surface tensions), and were 0.76 J/m² too high on average, most of all on nitrides, SiC and diamond, and their differences were worse than predicting none (1.04 against 0.54 J/m²). The dipole is unchecked. Where two metals' barriers were calculated to differ by 0.65 eV or more, the measured difference was typically a third of that, so a ranking of metals is the calculation's, and may not hold in real contacts. The 25 electron barriers that were calculated at 0.6 eV or less, with 1.5 eV or more for holes, were 0.5 eV too low on average. About a fifth of the library was added after this comparison: most of its magnets, ordered alloys and semimetals, every crystal of over 24 atoms, and those with Pr, Nd or a noble gas. Eleven electron barriers with those metals, seven of them Cr's, were then 0.77 eV off, or 0.43 without Cr on BN, which was 2.2 eV too low. Three more were stopped unfinished.", "properties": {"electron barrier": {"bar": "missed, with an error in a change of substrate of 0.63 eV, against a bar of 0.40 and 1.31 for predicting no change", "least_change_taken_as_resolved": "0.65 eV"}, "hole barrier": {"bar": "missed, with an error in a change of substrate of 0.80 eV, against a bar of 0.40 and 1.71 for predicting no change", "least_change_taken_as_resolved": "0.8 eV"}}, "failed": {"a barrier's change between two metals on one substrate": "an error of 0.44 eV, against a bar of 0.40 and 0.38 for predicting no change", "work of separation": "an error in a change of 1.04 J/m², against a bar of 0.45 and 0.54 for predicting no change"}}, "known_limit": "Against measurements of liquid metals on crystals with a gap, this method's works of separation did worse than predicting no change. They are those of ideal, clean faces, and can be many times the measured ones, above all on diamond, SiC and nitrides.", "warnings": ["Nothing tests how far the two crystals would react in time, or whether this interface could be grown. Other faces, endings or oxygen contents can give very different values."], "caution": "Some of these results are doubtful; see the notes after them.", "substrate": {"formula": "CdSe", "space_group": "P6_3mc", "lattice_lengths_A": [4.328, 4.328, 7.049], "face": "(10-10)", "cells_in_the_ending": 1, "outer_planes_before_relaxing": "CdSe, CdSe at 1.2 Å", "on_the_relaxed_bare_face": "each element's outermost atom lies at a depth of 0.0 Å for Se and 0.8 Å for Cd", "hse06_gap_eV": 1.46, "r2scan_rvv10_gap_without_spin_orbit_coupling_eV": 1.08, "spin_orbit_coupling_included": true, "bare_ionisation_energy_eV": 6.23, "bare_electron_affinity_eV": 4.77}, "film": {"formula": "TiSi2", "space_group": "Fddd", "lattice_lengths_A": [4.777, 8.226, 8.508], "face": "(010)", "cells_in_the_ending": 1, "outer_planes_before_relaxing": "Si, Ti at 0.7 Å, Si at 1.4 Å, Si at 2.1 Å", "on_the_relaxed_bare_face": "each element's outermost atom lies at a depth of 0.0 Å for Si and 0.6 Å for Ti", "note": "The lattice lengths are the unstrained crystal's, and the bare levels the strained film's.", "bare_work_function_eV": 4.48}, "fit": "3 cells of TiSi₂(010) on 2 of CdSe(10-10), with [301] along [1-21-3], in 61.0 Å² and 102 atoms; the film is strained by +1.8% and −1.6% in the plane and +0.0% along its normal", "values": {"electron_barrier_eV": 0.13, "hole_barrier_eV": 1.33, "work_of_separation_J_per_m2": 0.94, "shortest_distance_across_A": 2.61, "interface_dipole_eV": -0.42}, "standard_errors": {"electron_barrier_eV": 0.2, "hole_barrier_eV": 0.2, "interface_dipole_eV": 0.2}, "definitions": {"electron_barrier_eV": "The substrate's conduction edge less the Fermi level.", "hole_barrier_eV": "The Fermi level less the substrate's valence edge.", "work_of_separation_J_per_m2": "The energy to part the interface into two relaxed slabs, with the film still strained.", "shortest_distance_across_A": "The shortest distance between an atom of the substrate and one of the film.", "interface_dipole_eV": "How far joining raises the film's levels against the substrate's, from where a common vacuum level puts them.", "standard_errors": "Rough allowances for tied endings, a field in a slab, charge in r²SCAN's bands or a semimetal's gap on the k-mesh. They aren't statistical, and leave out the method's own error."}, "search": ["the learned potential PET-MAD, with D3's dispersion, relaxed 32 placings, and has a work of separation of 1.10 J/m² for this one", "CdSe ends, before relaxing and in one cell of its face, in CdSe, CdSe at 1.2 Å", "TiSi₂ ends, before relaxing and in one cell of its face, in Si, Ti at 0.7 Å, Si at 1.4 Å, Si at 2.1 Å"], "other_endings": [], "bonding": "shortest distance across 2.61 Å (Ti–Se, the film's atom first); contacts within 1.17 times their covalent radii and 0.7 Å of both atoms' shortest: Ti–Se 4.9 per nm² at 2.61–3.07 Å, Si–Cd 4.9 per nm² at 2.77–2.86 Å, Ti–Cd 3.3 per nm² at 2.90–3.08 Å", "structure": {"cell_A": [[4.328, 7.049, 0.0], [-4.328, 7.049, 0.0], [0.0, 0.0, 48.0]], "symbols": "Cd Se Cd Se Cd Se Cd Se Cd Se Cd Se Cd Se Cd Se Cd Se Cd Se Cd Se Cd Se Cd Se Cd Se Cd Se Cd Se Cd Se Cd Se Cd Se Cd Se Cd Se Cd Se Cd Se Cd Se Si Ti Si Si Ti Si Si Ti Si Si Ti Si Si Ti Si Si Ti Si Si Ti Si Si Ti Si Si Ti Si Si Ti Si Si Ti Si Si Ti Si Si Ti Si Si Ti Si Si Ti Si Si Ti Si Si Ti Si Si Ti Si", "substrate_atoms": 48, "positions_from_the_learned_potential_A": [[2.17, 6.54, 8.12], [2.16, 4.15, 7.28], [0.0, 3.52, 8.63], [0.0, 0.8, 8.75], [0.0, 14.05, 11.27], [-0.0, 11.4, 11.18], [-2.16, 10.57, 12.46], [-2.16, 7.92, 12.46], [2.16, 7.05, 14.96], [2.16, 4.39, 14.96], [0.0, 3.52, 16.21], [0.0, 0.87, 16.21], [-0.0, 14.1, 18.71], [-0.0, 11.44, 18.71], [-2.16, 10.57, 19.96], [-2.16, 7.92, 19.96], [2.16, 7.05, 22.45], [2.16, 4.39, 22.45], [-0.01, 3.45, 23.6], [-0.02, 0.82, 23.77], [4.15, 6.95, 26.27], [0.06, 11.35, 26.19], [-2.04, 10.47, 27.61], [-2.18, 7.79, 27.28], [-2.16, 6.54, 8.12], [-2.16, 4.15, 7.28], [0.0, 10.57, 8.63], [0.0, 7.85, 8.75], [0.0, 7.0, 11.27], [-0.0, 4.35, 11.18], [2.16, 10.57, 12.46], [2.16, 7.92, 12.46], [-2.16, 7.05, 14.96], [-2.16, 4.39, 14.96], [0.0, 10.57, 16.21], [0.0, 7.92, 16.21], [-0.0, 7.05, 18.71], [-0.0, 4.39, 18.71], [2.16, 10.57, 19.96], [2.16, 7.92, 19.96], [-2.16, 7.05, 22.45], [-2.16, 4.39, 22.45], [-0.01, 10.55, 23.67], [0.02, 7.91, 23.76], [0.26, 7.13, 26.3], [0.31, 4.48, 25.98], [-1.84, 4.18, 27.43], [2.25, 7.64, 28.08], [-1.52, 7.06, 40.72], [0.2, 4.24, 40.13], [-2.05, 10.0, 39.27], [0.15, 1.87, 38.91], [-2.03, 7.73, 38.11], [0.14, 4.2, 37.36], [-2.02, 10.08, 36.78], [0.14, 1.86, 36.09], [-2.02, 7.73, 35.36], [0.14, 4.21, 34.76], [-2.03, 10.08, 34.01], [0.13, 1.85, 33.28], [-2.03, 7.73, 32.75], [0.15, 4.2, 32.03], [-1.93, 5.41, 31.28], [0.11, 1.8, 30.75], [-2.05, 7.72, 29.85], [0.28, 3.99, 29.45], [2.81, 9.41, 40.72], [0.2, 13.64, 40.13], [-2.05, 5.3, 39.27], [0.15, 11.27, 38.91], [2.3, 10.08, 38.11], [0.14, 13.6, 37.36], [-2.02, 5.38, 36.78], [0.14, 11.26, 36.09], [2.3, 10.08, 35.36], [0.14, 13.6, 34.76], [-2.02, 5.39, 34.03], [0.15, 11.26, 33.39], [2.32, 10.08, 32.74], [0.14, 13.6, 31.99], [2.29, 7.72, 31.3], [0.02, 11.16, 30.99], [2.26, 10.03, 29.98], [0.9, 12.55, 29.42], [2.81, 4.71, 40.72], [0.2, 8.94, 40.13], [2.28, 7.65, 39.27], [0.15, 6.57, 38.91], [2.3, 5.38, 38.11], [0.14, 8.9, 37.36], [2.3, 7.73, 36.78], [0.14, 6.56, 36.09], [2.3, 5.38, 35.36], [0.14, 8.91, 34.76], [2.31, 7.73, 34.04], [0.15, 6.55, 33.27], [2.3, 5.38, 32.74], [0.15, 8.9, 32.09], [-2.07, 10.04, 31.12], [0.13, 6.57, 30.69], [2.34, 5.47, 29.93], [0.0, 9.02, 29.53]], "relaxed_positions_A": [[2.17, 6.54, 8.12], [2.16, 4.15, 7.28], [0.0, 3.52, 8.63], [0.0, 0.8, 8.75], [0.0, 14.05, 11.27], [-0.0, 11.4, 11.18], [-2.16, 10.57, 12.46], [-2.16, 7.92, 12.46], [2.16, 7.05, 14.96], [2.16, 4.39, 14.96], [0.0, 3.52, 16.21], [0.0, 0.87, 16.21], [0.0, 14.1, 18.71], [0.0, 11.44, 18.71], [-2.16, 10.57, 19.96], [-2.16, 7.92, 19.96], [2.16, 7.05, 22.45], [2.16, 4.39, 22.45], [-0.01, 3.45, 23.61], [-0.02, 0.82, 23.75], [4.15, 6.96, 26.25], [0.08, 11.33, 26.23], [-2.07, 10.46, 27.65], [-2.16, 7.78, 27.22], [-2.16, 6.54, 8.12], [-2.16, 4.15, 7.28], [0.0, 10.57, 8.63], [0.0, 7.85, 8.75], [0.0, 7.0, 11.27], [-0.0, 4.35, 11.18], [2.16, 10.57, 12.46], [2.16, 7.92, 12.46], [-2.16, 7.05, 14.96], [-2.16, 4.39, 14.96], [0.0, 10.57, 16.21], [0.0, 7.92, 16.21], [0.0, 7.05, 18.71], [0.0, 4.39, 18.71], [2.16, 10.57, 19.96], [2.16, 7.92, 19.96], [-2.16, 7.05, 22.45], [-2.16, 4.39, 22.45], [-0.01, 10.57, 23.7], [0.02, 7.92, 23.74], [0.31, 7.16, 26.28], [0.33, 4.5, 25.97], [-1.82, 4.33, 27.46], [2.27, 7.66, 28.06], [-1.52, 7.04, 40.76], [0.19, 4.22, 40.18], [-2.05, 9.98, 39.31], [0.14, 1.85, 38.95], [-2.03, 7.7, 38.16], [0.14, 4.18, 37.41], [-2.03, 10.06, 36.82], [0.14, 1.84, 36.13], [-2.03, 7.71, 35.41], [0.14, 4.18, 34.81], [-2.04, 10.05, 34.02], [0.12, 1.82, 33.28], [-2.03, 7.7, 32.77], [0.14, 4.17, 32.04], [-1.94, 5.42, 31.28], [0.11, 1.8, 30.71], [-2.06, 7.7, 29.82], [0.23, 4.07, 29.43], [2.81, 9.39, 40.76], [0.19, 13.62, 40.18], [-2.05, 5.28, 39.31], [0.14, 11.25, 38.95], [2.29, 10.05, 38.16], [0.14, 13.57, 37.41], [-2.03, 5.36, 36.82], [0.14, 11.23, 36.13], [2.3, 10.06, 35.41], [0.14, 13.58, 34.81], [-2.03, 5.36, 34.04], [0.14, 11.24, 33.41], [2.3, 10.07, 32.78], [0.12, 13.58, 32.0], [2.29, 7.69, 31.35], [0.01, 11.14, 30.98], [2.25, 10.02, 30.01], [0.82, 12.6, 29.42], [2.81, 4.69, 40.76], [0.19, 8.92, 40.18], [2.27, 7.63, 39.31], [0.14, 6.55, 38.95], [2.29, 5.36, 38.16], [0.14, 8.87, 37.41], [2.3, 7.71, 36.82], [0.14, 6.53, 36.13], [2.3, 5.36, 35.41], [0.14, 8.88, 34.81], [2.3, 7.7, 34.05], [0.14, 6.52, 33.29], [2.3, 5.35, 32.75], [0.16, 8.88, 32.08], [-2.07, 10.01, 31.15], [0.14, 6.54, 30.63], [2.35, 5.44, 29.97], [-0.02, 9.07, 29.47]], "largest_force_eV_per_A": 0.034}, "notes_on_the_results": {"warnings": ["The Fermi level has reached r²SCAN's own conduction band, whose carriers hold it back, so the barriers are less sure. The edges are read just behind the relaxed atoms.", "The joined cell has rearranged, moving an atom of Si in TiSi₂ by 1.2 Å, and another search could end elsewhere."]}, "run_times": ["structure search with the learned potential PET-MAD and D3 (102 atoms): 142 s on 16 vCPUs (AMD EPYC).", "r²SCAN+rVV10 potentials and edges of a bulk crystal in our DFT code (4 atoms): 6 s on 16 vCPUs (AMD EPYC).", "HSE06 band edges of a bulk crystal in our DFT code (4 atoms): 26 s on 16 vCPUs (Intel Xeon).", "r²SCAN+rVV10 relaxation of a slab in our DFT code, 3 runs (48 to 102 atoms): 39 to 378 s each on 16 vCPUs (Intel Xeon).", "r²SCAN+rVV10 single point of a slab in our DFT code, 3 runs (48 to 102 atoms): 50 to 485 s each on 16 vCPUs (Intel Xeon)."]}